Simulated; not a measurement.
{"material": "I-42m Cu₂HgGeS₄(103) on Cm ScAl₃N₄(010) [wurtzite (11-20)]", "family": "junctions of semiconductors and insulators", "design": {"substrate": "ScAl3N4", "film": "Cu2HgGeS4", "fit": 1}, "method": "One abrupt interface between two stoichiometric slabs in vacuum, at 0 K, with the film strained to the substrate. Indices are on the axes of each space group's standard setting. Each crystal was relaxed beforehand in r²SCAN+rVV10 in VASP. The learned potential PET-MAD ranked its faces and endings, and with D3 chose the arrangement, and but for magnetic metals and some other magnets set the film's thinning and inner displacements and each slab's far face, which DFT holds as they are. r²SCAN+rVV10 in our DFT code (PAW, 480 eV, dipole correction) relaxed up to 6 Å on each side of the interface, and the same atoms of each slab alone, for up to three pairs of endings. The values are those of the pair with the highest work of separation less the cost of its two cuts, which is the potential's less what the bare slabs gain in DFT. Band edges are those of the unstrained bulk crystals in HSE06, plus any spin–orbit shift from r²SCAN in VASP, lined up by the atoms' potentials in each slab's middle, and followed to the interface along any field there.", "check_against_measurements": {"summary": "The valence offsets were compared with published measurements on 103 pairs, whatever face was measured, and the conduction offsets on 40, many of them derived from measured gaps. They were 0.91 and 0.93 eV off (root mean square). Half of the valence offsets were within 0.38 eV, but 19 missed by over 1 eV, and the worst by 3.9 eV. Sorted afterwards, those with a face that is said to be made neutral by a partly filled plane, or with a warning of a field, did no better than predicting no change, and those with a gap of over 6 eV were about 1.2 eV off. The work and the dipole are unchecked. About a fifth of the library was added after this comparison: most of its magnets, ordered alloys and semimetals, every crystal of over 24 atoms, and those with Pr, Nd or a noble gas.", "properties": {"valence offset": {"bar": "missed, with a mean error in a change of 0.92 eV, against a bar of 0.35 and 1.76 for predicting no change", "least_change_taken_as_resolved": "0.95 eV"}, "conduction offset": {"bar": "missed, with a mean error in a change of 0.70 eV, against a bar of 0.35 and 1.42 for predicting no change", "least_change_taken_as_resolved": "0.95 eV"}}}, "known_limit": "Our DFT code often warns that a k-mesh, which is shifted off Γ, lacks the crystal's symmetry. For 107 bulk crystals with that warning, the HSE06 gaps were within 0.1 eV of VASP's. Its effect on the slabs is untested.", "warnings": ["Spin–orbit coupling may close or invert Cu₂HgGeS₄'s gap, which these edges don't allow for, so they may be out by a few tenths of an eV.", "ScAl₃N₄ is a small ordered cell, which stands for a crystal whose mixed atoms are usually disordered. Its gap and band edges may differ from a random one's by a few tenths of an eV.", "Nothing tests how far the two crystals would react in time, or whether this interface could be grown. Other faces, endings or oxygen contents can give very different values."], "caution": "Some of these results are doubtful; see the notes after them.", "substrate": {"formula": "ScAl3N4", "space_group": "Cm", "lattice_lengths_A": [11.554, 3.202, 5.592], "face": "(010)", "cells_in_the_ending": 1, "outer_planes_before_relaxing": "ScAl₃N₄, ScAl₃N₄ at 1.6 Å", "on_the_relaxed_bare_face": "each element's outermost atom lies at a depth of 0.0 Å for Sc, 0.1 Å for N and 0.4 Å for Al", "hse06_gap_eV": 5.04, "r2scan_rvv10_gap_without_spin_orbit_coupling_eV": 4.23, "spin_orbit_coupling_included": false, "bare_ionisation_energy_eV": 6.02, "bare_electron_affinity_eV": 0.98}, "film": {"formula": "Cu2HgGeS4", "space_group": "I-42m", "lattice_lengths_A": [5.491, 5.491, 10.44], "face": "(103)", "cells_in_the_ending": 1, "outer_planes_before_relaxing": "S, Ge at 0.5 Å, CuS at 1.2 Å, S at 1.6 Å", "on_the_relaxed_bare_face": "each element's outermost atom lies at a depth of 0.0 Å for S, 1.1 Å for Ge, 1.6 Å for Hg and 1.8 Å for Cu", "note": "The lattice lengths are the unstrained crystal's, and the bare levels the strained film's.", "hse06_gap_eV": 1.08, "r2scan_rvv10_gap_without_spin_orbit_coupling_eV": 0.31, "spin_orbit_coupling_included": true, "bare_ionisation_energy_eV": 5.82, "bare_electron_affinity_eV": 4.74}, "fit": "2 cells of Cu₂HgGeS₄(103) on 2 of ScAl₃N₄(010), with [010] along [001], in 113.1 Å² and 320 atoms; the film is strained by +3.7% and +1.8% in the plane and −2.3% along its normal", "values": {"valence_offset_eV": 1.55, "conduction_offset_eV": -2.4, "work_of_separation_J_per_m2": 1.02, "shortest_distance_across_A": 1.79, "interface_dipole_eV": 1.35, "alignment": "straddling (type I), with the lower conduction edge in Cu₂HgGeS₄ and the higher valence edge in Cu₂HgGeS₄"}, "standard_errors": {}, "definitions": {"valence_offset_eV": "The film's valence edge less the substrate's.", "conduction_offset_eV": "The film's conduction edge less the substrate's.", "work_of_separation_J_per_m2": "The energy to part the interface into two relaxed slabs, with the film still strained.", "shortest_distance_across_A": "The shortest distance between an atom of the substrate and one of the film.", "interface_dipole_eV": "How far joining raises the film's levels against the substrate's, from where a common vacuum level puts them."}, "search": ["the learned potential PET-MAD, with D3's dispersion, relaxed 64 placings of 2 pairs of endings, and has a work of separation of 1.02 J/m² for this one", "ScAl₃N₄ ends, before relaxing and in one cell of its face, in ScAl₃N₄, ScAl₃N₄ at 1.6 Å", "Cu₂HgGeS₄ ends, before relaxing and in one cell of its face, in S, Ge at 0.5 Å, CuS at 1.2 Å, S at 1.6 Å", "ScAl₃N₄'s indices are on its ordered cell's axes, and its (010) is the (11-20) face of its parent wurtzite"], "other_endings": ["in the same DFT with Cu₂HgGeS₄ ending in Cu, S at 0.3 Å, Hg at 0.7 Å, S at 1.1 Å, which ranks 0.23 J/m² behind: valence offset +1.08 eV, conduction offset −2.88 eV, dipole +0.88 eV and work of separation 0.79 J/m², with a bare ionisation energy of 5.82 eV for Cu₂HgGeS₄ and Cu–N nearest across (its joined cell's furthest atom, of S, moved 1.04 Å)"], "bonding": "shortest distance across 1.79 Å (S–N, the film's atom first); contacts within 1.17 times their covalent radii and 0.7 Å of both atoms' shortest: S–N 0.9 per nm² at 1.79 Å, Ge–N 1.8 per nm² at 1.84–2.02 Å, Cu–N 0.9 per nm² at 1.95 Å, S–Al 1.8 per nm² at 2.40 Å, Ge–Al 0.9 per nm² at 2.62 Å, S–Sc 0.9 per nm² at 2.88 Å, Cu–Sc 0.9 per nm² at 2.96 Å", "structure": {"cell_A": [[5.592, 0.0, 0.0], [0.001, 20.222, 0.0], [0.0, 0.0, 56.0]], "symbols": "Sc Al Al Al N N N N Sc Al Al Al N N N N Sc Al Al Al N N N N Sc Al Al Al N N N N Sc Al Al Al N N N N Sc Al Al Al N N N N Sc Al Al Al N N N N Sc Al Al Al N N N N Sc Al Al Al N N N N Sc Al Al Al N N N N Sc Al Al Al N N N N Sc Al Al Al N N N N Sc Al Al Al N N N N Sc Al Al Al N N N N Sc Al Al Al N N N N Sc Al Al Al N N N N Sc Al Al Al N N N N Sc Al Al Al N N N N Sc Al Al Al N N N N Sc Al Al Al N N N N Sc Al Al Al N N N N Sc Al Al Al N N N N Sc Al Al Al N N N N Sc Al Al Al N N N N Cu S Hg S Cu S Ge S Cu S Hg S Cu S Ge S Cu S Hg S Cu S Ge S Cu S Hg S Cu S Ge S Cu S Hg S Cu S Ge S Cu S Hg S Cu S Ge S Cu S Hg S Cu S Ge S Cu S Hg S Cu S Ge S Cu S Hg S Cu S Ge S Cu S Hg S Cu S Ge S Cu S Hg S Cu S Ge S Cu S Hg S Cu S Ge S Cu S Hg S Cu S Ge S Cu S Hg S Cu S Ge S Cu S Hg S Cu S Ge S Cu S Hg S Cu S Ge S", "substrate_atoms": 192, "positions_from_the_learned_potential_A": [[2.72, 4.99, 7.28], [4.48, 2.71, 7.86], [3.01, 0.13, 7.73], [4.41, 7.66, 7.77], [4.64, 4.47, 7.57], [2.86, 1.93, 7.65], [4.55, 9.41, 7.36], [2.78, 6.93, 7.64], [0.03, 10.06, 8.96], [1.87, 7.6, 9.1], [5.57, 5.1, 9.06], [1.83, 2.55, 9.1], [2.0, 9.51, 9.1], [0.0, 7.06, 9.11], [1.73, 4.41, 8.98], [0.01, 2.03, 9.16], [2.77, 5.04, 10.64], [4.69, 2.62, 10.75], [2.84, 0.04, 10.7], [4.64, 7.6, 10.73], [4.78, 4.52, 10.7], [2.82, 2.01, 10.71], [4.58, 9.48, 10.64], [2.78, 7.12, 10.72], [0.0, 10.11, 12.29], [1.91, 7.68, 12.29], [0.04, 5.11, 12.29], [1.86, 2.54, 12.29], [2.0, 9.58, 12.29], [0.04, 7.07, 12.29], [1.76, 4.41, 12.29], [0.0, 2.08, 12.29], [2.8, 5.05, 13.89], [4.7, 2.63, 13.89], [2.83, 0.05, 13.89], [4.66, 7.6, 13.89], [4.79, 4.53, 13.89], [2.84, 2.01, 13.89], [4.55, 9.47, 13.89], [2.8, 7.13, 13.89], [0.0, 10.11, 15.49], [1.91, 7.68, 15.49], [0.04, 5.11, 15.49], [1.86, 2.54, 15.49], [2.0, 9.58, 15.49], [0.04, 7.07, 15.49], [1.76, 4.41, 15.49], [0.0, 2.08, 15.49], [2.8, 5.05, 17.09], [4.7, 2.63, 17.09], [2.83, 0.05, 17.09], [4.66, 7.6, 17.09], [4.79, 4.53, 17.09], [2.84, 2.01, 17.09], [4.55, 9.47, 17.09], [2.8, 7.13, 17.09], [0.0, 10.11, 18.69], [1.91, 7.68, 18.69], [0.04, 5.11, 18.69], [1.86, 2.54, 18.69], [2.0, 9.58, 18.69], [0.04, 7.07, 18.69], [1.76, 4.41, 18.69], [0.0, 2.08, 18.69], [2.79, 5.01, 20.34], [4.69, 2.62, 20.27], [2.82, 0.05, 20.31], [4.67, 7.59, 20.27], [4.79, 4.53, 20.31], [2.82, 2.03, 20.31], [4.59, 9.46, 20.32], [2.82, 7.09, 20.25], [0.04, 10.06, 21.95], [1.95, 7.64, 21.82], [0.03, 5.07, 21.92], [1.84, 2.54, 21.89], [2.03, 9.55, 21.84], [0.08, 7.05, 21.84], [1.79, 4.43, 22.06], [5.57, 2.11, 21.85], [2.76, 5.04, 23.73], [4.66, 2.52, 23.49], [2.77, 20.18, 23.55], [4.75, 7.6, 23.44], [4.74, 4.46, 23.55], [2.8, 1.94, 23.48], [4.58, 9.47, 23.62], [2.92, 7.1, 23.41], [5.54, 9.95, 25.34], [1.88, 7.84, 24.73], [5.57, 5.22, 25.04], [1.62, 2.34, 24.88], [1.85, 9.66, 24.88], [0.29, 7.02, 24.84], [1.52, 4.16, 25.39], [0.02, 1.62, 24.79], [2.72, 15.1, 7.28], [4.48, 12.82, 7.86], [3.01, 10.24, 7.73], [4.41, 17.77, 7.77], [4.64, 14.58, 7.57], [2.86, 12.04, 7.65], [4.55, 19.52, 7.36], [2.78, 17.04, 7.64], [0.03, 20.17, 8.96], [1.87, 17.71, 9.1], [5.57, 15.21, 9.06], [1.83, 12.66, 9.1], [2.01, 19.63, 9.1], [0.0, 17.17, 9.11], [1.73, 14.52, 8.98], [0.01, 12.14, 9.16], [2.77, 15.15, 10.64], [4.69, 12.73, 10.75], [2.84, 10.15, 10.7], [4.64, 17.71, 10.73], [4.78, 14.63, 10.7], [2.82, 12.12, 10.71], [4.58, 19.59, 10.64], [2.78, 17.23, 10.72], [0.0, 20.22, 12.29], [1.91, 17.79, 12.29], [0.04, 15.22, 12.29], [1.86, 12.66, 12.29], [2.0, 19.69, 12.29], [0.04, 17.18, 12.29], [1.76, 14.53, 12.29], [0.0, 12.19, 12.29], [2.8, 15.17, 13.89], [4.7, 12.74, 13.89], [2.83, 10.16, 13.89], [4.66, 17.71, 13.89], [4.79, 14.64, 13.89], [2.84, 12.12, 13.89], [4.55, 19.58, 13.89], [2.8, 17.25, 13.89], [0.0, 20.22, 15.49], [1.91, 17.79, 15.49], [0.04, 15.22, 15.49], [1.86, 12.66, 15.49], [2.0, 19.69, 15.49], [0.04, 17.18, 15.49], [1.76, 14.53, 15.49], [0.0, 12.19, 15.49], [2.8, 15.17, 17.09], [4.7, 12.74, 17.09], [2.83, 10.16, 17.09], [4.66, 17.71, 17.09], [4.79, 14.64, 17.09], [2.84, 12.12, 17.09], [4.55, 19.58, 17.09], [2.8, 17.25, 17.09], [0.0, 20.22, 18.69], [1.91, 17.79, 18.69], [0.04, 15.22, 18.69], [1.86, 12.66, 18.69], [2.0, 19.69, 18.69], [0.04, 17.18, 18.69], [1.76, 14.53, 18.69], [0.0, 12.19, 18.69], [2.78, 15.17, 20.3], [4.68, 12.72, 20.25], [2.86, 10.15, 20.27], [4.64, 17.74, 20.26], [4.76, 14.61, 20.26], [2.82, 12.11, 20.29], [4.56, 19.62, 20.34], [2.79, 17.24, 20.26], [5.55, 0.04, 22.01], [1.85, 17.78, 21.81], [5.59, 15.21, 21.82], [1.81, 12.65, 21.83], [1.95, 19.68, 21.9], [5.59, 17.15, 21.82], [1.71, 14.51, 21.92], [5.57, 12.14, 21.83], [2.71, 15.11, 23.55], [4.64, 12.67, 23.37], [2.85, 10.15, 23.42], [4.59, 17.69, 23.39], [4.69, 14.57, 23.38], [2.8, 12.12, 23.45], [4.49, 19.51, 23.59], [2.76, 17.17, 23.35], [5.45, 19.94, 25.35], [1.78, 17.64, 24.89], [5.45, 15.36, 24.84], [1.74, 12.41, 24.98], [1.93, 19.49, 25.16], [0.01, 17.14, 24.87], [1.47, 14.41, 25.22], [5.51, 12.04, 24.91], [2.7, 6.84, 48.1], [4.25, 8.15, 48.72], [2.95, 10.46, 47.83], [1.61, 2.19, 48.24], [0.34, 3.6, 47.18], [1.0, 5.82, 47.32], [5.47, 7.78, 46.9], [1.09, 9.67, 46.37], [5.39, 11.69, 46.28], [4.18, 3.26, 45.82], [2.82, 5.42, 45.38], [4.22, 7.54, 45.02], [2.69, 9.26, 44.74], [3.94, 11.21, 44.5], [5.51, 2.94, 44.01], [1.14, 4.79, 43.5], [5.53, 6.76, 43.28], [1.42, 8.52, 42.96], [5.57, 10.64, 42.57], [4.22, 2.64, 42.18], [2.73, 4.38, 41.87], [3.93, 6.36, 41.65], [2.72, 8.23, 41.14], [3.94, 10.09, 40.63], [2.73, 12.07, 40.4], [1.42, 3.71, 40.08], [5.57, 5.83, 39.7], [1.43, 7.94, 39.31], [5.52, 9.68, 38.99], [1.14, 11.66, 38.77], [2.72, 3.42, 38.26], [3.94, 5.28, 37.75], [2.73, 7.26, 37.53], [4.22, 9.01, 37.21], [2.77, 11.13, 36.83], [1.43, 3.13, 36.44], [5.52, 4.87, 36.12], [1.14, 6.85, 35.9], [5.52, 8.72, 35.39], [1.14, 10.58, 34.88], [2.73, 2.45, 34.66], [4.22, 4.2, 34.34], [2.77, 6.32, 33.95], [4.22, 8.44, 33.56], [2.73, 10.18, 33.25], [1.14, 2.05, 33.03], [5.52, 3.91, 32.52], [1.14, 5.77, 32.01], [5.53, 7.73, 31.81], [1.42, 9.45, 31.48], [0.03, 11.63, 31.18], [4.16, 3.52, 30.72], [2.68, 5.21, 30.42], [3.86, 7.21, 30.26], [2.73, 9.07, 29.68], [3.98, 10.91, 29.16], [5.24, 2.64, 28.88], [1.2, 4.45, 28.77], [0.0, 6.66, 28.52], [1.46, 8.61, 27.87], [0.32, 10.52, 28.19], [3.61, 2.32, 27.16], [2.47, 4.21, 26.97], [3.87, 5.88, 26.56], [5.5, 16.95, 48.1], [1.46, 18.27, 48.72], [0.15, 0.35, 47.83], [4.4, 12.3, 48.24], [3.14, 13.71, 47.18], [3.8, 15.93, 47.32], [2.67, 17.89, 46.9], [3.89, 19.78, 46.37], [2.6, 1.58, 46.28], [1.38, 13.37, 45.82], [0.03, 15.53, 45.38], [1.43, 17.65, 45.02], [5.49, 19.37, 44.74], [1.15, 1.1, 44.5], [2.71, 13.05, 44.01], [3.94, 14.9, 43.5], [2.73, 16.88, 43.28], [4.22, 18.63, 42.96], [2.77, 0.53, 42.57], [1.43, 12.75, 42.18], [5.52, 14.49, 41.87], [1.14, 16.47, 41.65], [5.52, 18.34, 41.14], [1.14, 20.2, 40.63], [5.53, 1.96, 40.4], [4.22, 13.82, 40.08], [2.77, 15.94, 39.7], [4.22, 18.05, 39.31], [2.73, 19.79, 38.99], [3.93, 1.55, 38.77], [5.52, 13.53, 38.26], [1.14, 15.39, 37.75], [5.53, 17.37, 37.53], [1.42, 19.12, 37.21], [5.57, 1.02, 36.83], [4.22, 13.24, 36.44], [2.73, 14.98, 36.12], [3.93, 16.97, 35.9], [2.72, 18.83, 35.39], [3.93, 0.47, 34.88], [5.53, 12.56, 34.66], [1.42, 14.31, 34.34], [5.57, 16.43, 33.95], [1.43, 18.55, 33.56], [5.52, 0.06, 33.25], [3.93, 12.16, 33.03], [2.72, 14.02, 32.52], [3.94, 15.88, 32.01], [2.7, 17.86, 31.73], [4.22, 19.59, 31.46], [2.65, 1.38, 30.96], [1.47, 13.7, 30.71], [0.07, 15.57, 30.53], [1.24, 17.48, 30.0], [5.56, 19.29, 29.65], [1.1, 0.87, 28.97], [2.84, 13.12, 28.97], [4.59, 14.47, 28.82], [4.12, 16.7, 28.2], [4.22, 19.05, 27.79], [2.57, 0.42, 26.56], [1.52, 12.25, 27.36], [5.27, 13.33, 26.42], [2.49, 15.55, 26.1]], "relaxed_positions_A": [[2.72, 4.99, 7.28], [4.48, 2.71, 7.86], [3.01, 0.13, 7.73], [4.41, 7.66, 7.77], [4.64, 4.47, 7.57], [2.86, 1.93, 7.65], [4.55, 9.41, 7.36], [2.78, 6.93, 7.64], [0.03, 10.06, 8.96], [1.87, 7.6, 9.1], [5.57, 5.1, 9.06], [1.83, 2.55, 9.1], [2.0, 9.51, 9.1], [0.0, 7.06, 9.11], [1.73, 4.41, 8.98], [0.01, 2.03, 9.16], [2.77, 5.04, 10.64], [4.69, 2.62, 10.75], [2.84, 0.04, 10.7], [4.64, 7.6, 10.73], [4.78, 4.52, 10.7], [2.82, 2.01, 10.71], [4.58, 9.48, 10.64], [2.78, 7.12, 10.72], [0.0, 10.11, 12.29], [1.91, 7.68, 12.29], [0.04, 5.11, 12.29], [1.86, 2.54, 12.29], [2.0, 9.58, 12.29], [0.04, 7.07, 12.29], [1.76, 4.41, 12.29], [0.0, 2.08, 12.29], [2.8, 5.05, 13.89], [4.7, 2.63, 13.89], [2.83, 0.05, 13.89], [4.66, 7.6, 13.89], [4.79, 4.53, 13.89], [2.84, 2.01, 13.89], [4.55, 9.47, 13.89], [2.8, 7.13, 13.89], [0.0, 10.11, 15.49], [1.91, 7.68, 15.49], [0.04, 5.11, 15.49], [1.86, 2.54, 15.49], [2.0, 9.58, 15.49], [0.04, 7.07, 15.49], [1.76, 4.41, 15.49], [0.0, 2.08, 15.49], [2.8, 5.05, 17.09], [4.7, 2.63, 17.09], [2.83, 0.05, 17.09], [4.66, 7.6, 17.09], [4.79, 4.53, 17.09], [2.84, 2.01, 17.09], [4.55, 9.47, 17.09], [2.8, 7.13, 17.09], [0.0, 10.11, 18.69], [1.91, 7.68, 18.69], [0.04, 5.11, 18.69], [1.86, 2.54, 18.69], [2.0, 9.58, 18.69], [0.04, 7.07, 18.69], [1.76, 4.41, 18.69], [0.0, 2.08, 18.69], [2.78, 5.01, 20.36], [4.69, 2.62, 20.28], [2.82, 0.06, 20.32], [4.67, 7.59, 20.28], [4.79, 4.54, 20.31], [2.81, 2.04, 20.3], [4.59, 9.47, 20.33], [2.83, 7.09, 20.25], [0.04, 10.04, 21.98], [1.96, 7.64, 21.83], [0.02, 5.08, 21.94], [1.83, 2.53, 21.91], [2.04, 9.55, 21.85], [0.08, 7.06, 21.84], [1.78, 4.43, 22.07], [5.57, 2.09, 21.84], [2.75, 5.02, 23.76], [4.65, 2.51, 23.48], [2.77, 20.17, 23.56], [4.75, 7.58, 23.46], [4.72, 4.44, 23.54], [2.79, 1.93, 23.48], [4.57, 9.45, 23.64], [2.93, 7.07, 23.4], [5.56, 9.97, 25.35], [1.89, 7.79, 24.75], [5.55, 5.18, 25.06], [1.64, 2.3, 24.91], [1.84, 9.6, 24.88], [0.3, 6.96, 24.82], [1.5, 4.12, 25.4], [0.02, 1.6, 24.76], [2.72, 15.1, 7.28], [4.48, 12.82, 7.86], [3.01, 10.24, 7.73], [4.41, 17.77, 7.77], [4.64, 14.58, 7.57], [2.86, 12.04, 7.65], [4.55, 19.52, 7.36], [2.78, 17.04, 7.64], [0.03, 20.17, 8.96], [1.87, 17.71, 9.1], [5.57, 15.21, 9.06], [1.83, 12.66, 9.1], [2.01, 19.63, 9.1], [0.0, 17.17, 9.11], [1.73, 14.52, 8.98], [0.01, 12.14, 9.16], [2.77, 15.15, 10.64], [4.69, 12.73, 10.75], [2.84, 10.15, 10.7], [4.64, 17.71, 10.73], [4.78, 14.63, 10.7], [2.82, 12.12, 10.71], [4.58, 19.59, 10.64], [2.78, 17.23, 10.72], [0.0, 20.22, 12.29], [1.91, 17.79, 12.29], [0.04, 15.22, 12.29], [1.86, 12.66, 12.29], [2.0, 19.69, 12.29], [0.04, 17.18, 12.29], [1.76, 14.53, 12.29], [0.0, 12.19, 12.29], [2.8, 15.17, 13.89], [4.7, 12.74, 13.89], [2.83, 10.16, 13.89], [4.66, 17.71, 13.89], [4.79, 14.64, 13.89], [2.84, 12.12, 13.89], [4.55, 19.58, 13.89], [2.8, 17.25, 13.89], [0.0, 20.22, 15.49], [1.91, 17.79, 15.49], [0.04, 15.22, 15.49], [1.86, 12.66, 15.49], [2.0, 19.69, 15.49], [0.04, 17.18, 15.49], [1.76, 14.53, 15.49], [0.0, 12.19, 15.49], [2.8, 15.17, 17.09], [4.7, 12.74, 17.09], [2.83, 10.16, 17.09], [4.66, 17.71, 17.09], [4.79, 14.64, 17.09], [2.84, 12.12, 17.09], [4.55, 19.58, 17.09], [2.8, 17.25, 17.09], [0.0, 20.22, 18.69], [1.91, 17.79, 18.69], [0.04, 15.22, 18.69], [1.86, 12.66, 18.69], [2.0, 19.69, 18.69], [0.04, 17.18, 18.69], [1.76, 14.53, 18.69], [0.0, 12.19, 18.69], [2.78, 15.16, 20.32], [4.69, 12.71, 20.27], [2.86, 10.15, 20.28], [4.64, 17.74, 20.27], [4.76, 14.61, 20.26], [2.82, 12.12, 20.29], [4.56, 19.62, 20.34], [2.79, 17.23, 20.26], [5.55, 0.02, 22.03], [1.85, 17.78, 21.81], [5.58, 15.22, 21.83], [1.81, 12.64, 21.85], [1.95, 19.68, 21.9], [5.59, 17.15, 21.82], [1.71, 14.51, 21.93], [5.57, 12.12, 21.84], [2.7, 15.12, 23.58], [4.64, 12.67, 23.38], [2.85, 10.14, 23.45], [4.59, 17.68, 23.4], [4.67, 14.57, 23.38], [2.79, 12.11, 23.47], [4.49, 19.5, 23.59], [2.75, 17.17, 23.35], [5.44, 19.95, 25.36], [1.78, 17.64, 24.9], [5.42, 15.34, 24.88], [1.73, 12.46, 24.99], [1.92, 19.49, 25.15], [0.01, 17.11, 24.86], [1.45, 14.42, 25.24], [5.52, 12.03, 24.9], [2.7, 6.82, 48.13], [4.25, 8.13, 48.75], [2.95, 10.43, 47.86], [1.6, 2.17, 48.27], [0.34, 3.58, 47.21], [1.0, 5.8, 47.35], [5.46, 7.76, 46.93], [1.09, 9.64, 46.4], [5.39, 11.67, 46.31], [4.18, 3.23, 45.85], [2.82, 5.4, 45.41], [4.22, 7.51, 45.04], [2.69, 9.24, 44.77], [3.94, 11.19, 44.53], [5.5, 2.92, 44.04], [1.13, 4.77, 43.53], [5.53, 6.74, 43.3], [1.42, 8.5, 42.99], [5.56, 10.62, 42.6], [4.22, 2.62, 42.21], [2.72, 4.36, 41.9], [3.93, 6.34, 41.68], [2.72, 8.2, 41.17], [3.93, 10.07, 40.65], [2.73, 12.04, 40.43], [1.42, 3.69, 40.11], [5.56, 5.81, 39.73], [1.42, 7.92, 39.34], [5.52, 9.66, 39.02], [1.13, 11.64, 38.8], [2.72, 3.4, 38.29], [3.93, 5.26, 37.78], [2.73, 7.24, 37.56], [4.21, 8.99, 37.24], [2.77, 11.11, 36.85], [1.42, 3.11, 36.47], [5.52, 4.85, 36.15], [1.13, 6.83, 35.93], [5.52, 8.7, 35.42], [1.14, 10.56, 34.91], [2.73, 2.43, 34.69], [4.21, 4.18, 34.37], [2.77, 6.3, 33.98], [4.22, 8.41, 33.59], [2.72, 10.15, 33.28], [1.13, 2.02, 33.06], [5.52, 3.89, 32.55], [1.13, 5.75, 32.04], [5.52, 7.7, 31.83], [1.41, 9.45, 31.51], [0.04, 11.67, 31.2], [4.16, 3.49, 30.76], [2.66, 5.16, 30.43], [3.85, 7.18, 30.29], [2.72, 9.05, 29.73], [3.96, 10.89, 29.2], [5.25, 2.63, 28.9], [1.17, 4.46, 28.78], [-0.01, 6.67, 28.52], [1.45, 8.62, 27.89], [0.3, 10.51, 28.24], [3.61, 2.34, 27.19], [2.44, 4.21, 26.99], [3.82, 5.9, 26.54], [5.49, 16.93, 48.13], [1.45, 18.24, 48.75], [0.15, 0.32, 47.86], [4.4, 12.28, 48.27], [3.13, 13.69, 47.21], [3.79, 15.91, 47.35], [2.67, 17.87, 46.93], [3.88, 19.75, 46.4], [2.59, 1.56, 46.31], [1.38, 13.35, 45.85], [0.02, 15.51, 45.41], [1.42, 17.63, 45.04], [5.49, 19.35, 44.77], [1.14, 1.08, 44.53], [2.71, 13.03, 44.04], [3.93, 14.88, 43.53], [2.73, 16.85, 43.3], [4.21, 18.61, 42.99], [2.77, 0.51, 42.6], [1.42, 12.73, 42.21], [5.52, 14.47, 41.9], [1.13, 16.45, 41.68], [5.52, 18.32, 41.17], [1.14, 20.18, 40.65], [5.53, 1.93, 40.43], [4.21, 13.8, 40.11], [2.77, 15.92, 39.73], [4.22, 18.03, 39.34], [2.72, 19.77, 39.02], [3.93, 1.53, 38.8], [5.52, 13.51, 38.29], [1.14, 15.37, 37.78], [5.53, 17.35, 37.56], [1.42, 19.1, 37.24], [5.56, 1.0, 36.85], [4.22, 13.22, 36.47], [2.72, 14.96, 36.15], [3.93, 16.94, 35.93], [2.72, 18.81, 35.42], [3.93, 0.45, 34.91], [5.53, 12.54, 34.69], [1.42, 14.29, 34.37], [5.56, 16.41, 33.98], [1.42, 18.52, 33.59], [5.52, 0.04, 33.28], [3.93, 12.13, 33.06], [2.72, 14.0, 32.55], [3.93, 15.86, 32.04], [2.69, 17.83, 31.74], [4.22, 19.58, 31.48], [2.64, 1.35, 31.0], [1.48, 13.72, 30.73], [0.08, 15.6, 30.53], [1.23, 17.48, 29.99], [5.54, 19.29, 29.67], [1.09, 0.86, 28.99], [2.86, 13.07, 28.97], [4.58, 14.47, 28.83], [4.07, 16.69, 28.22], [4.2, 19.05, 27.8], [2.57, 0.42, 26.59], [1.49, 12.24, 27.37], [5.18, 13.26, 26.47], [2.51, 15.56, 26.12]], "largest_force_eV_per_A": 0.072}, "notes_on_the_results": {"warnings": ["The joined cell has rearranged, moving an atom of S in Cu₂HgGeS₄ by 1.6 Å, and another search could end elsewhere.", "The crystals have begun to react or mix, and the values include that. These atoms have lost at least half of their shortest bonds to their own crystal, and are bonded to the other: 1 S of Cu₂HgGeS₄ (from Ge to N)."]}, "run_times": ["structure search with the learned potential PET-MAD and D3 (320 atoms): 1,105 s on 16 vCPUs (AMD EPYC).", "r²SCAN+rVV10 potentials and edges of a bulk crystal in our DFT code, 2 runs (8 atoms): 4 to 6 s each on 16 vCPUs (AMD EPYC).", "HSE06 band edges of a bulk crystal in our DFT code, 2 runs (8 atoms): 8 to 14 s each on 16 vCPUs (AMD EPYC).", "r²SCAN+rVV10 relaxation of a slab in our DFT code, 2 runs (320 atoms): 2,163 to 3,858 s each on 60 vCPUs (Intel Xeon).", "r²SCAN+rVV10 single point of a slab in our DFT code, 2 runs (320 atoms): 538 to 1,106 s each on 60 vCPUs (Intel Xeon).", "r²SCAN+rVV10 relaxation of a slab in our DFT code, 3 runs (128 to 192 atoms): 237 to 586 s each on 16 vCPUs (AMD EPYC, Intel Xeon).", "r²SCAN+rVV10 single point of a slab in our DFT code, 3 runs (128 to 192 atoms): 79 to 265 s each on 16 vCPUs (AMD EPYC, Intel Xeon)."]}